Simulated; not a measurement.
{"material": "Pnma GeS(100) on P-4m2 AlInP₂(100) [zincblende (110)]", "family": "junctions of semiconductors and insulators", "design": {"substrate": "AlInP2", "film": "GeS", "fit": 1}, "method": "One abrupt interface between two stoichiometric slabs in vacuum, at 0 K, with the film strained to the substrate. Indices are on the axes of each space group's standard setting. Each crystal was relaxed beforehand in r²SCAN+rVV10 in VASP. The learned potential PET-MAD ranked its faces and endings, and with D3 chose the arrangement, and but for magnetic metals and some other magnets set the film's thinning and inner displacements and each slab's far face, which DFT holds as they are. r²SCAN+rVV10 in our DFT code (PAW, 480 eV, dipole correction) relaxed up to 6 Å on each side of the interface, and the same atoms of each slab alone, for up to three pairs of endings. The values are those of the pair with the highest work of separation less the cost of its two cuts, which is the potential's less what the bare slabs gain in DFT. Band edges are those of the unstrained bulk crystals in HSE06, plus any spin–orbit shift from r²SCAN in VASP, lined up by the atoms' potentials in each slab's middle, and followed to the interface along any field there.", "check_against_measurements": {"summary": "The valence offsets were compared with published measurements on 103 pairs, whatever face was measured, and the conduction offsets on 40, many of them derived from measured gaps. They were 0.91 and 0.93 eV off (root mean square). Half of the valence offsets were within 0.38 eV, but 19 missed by over 1 eV, and the worst by 3.9 eV. Sorted afterwards, those with a face that is said to be made neutral by a partly filled plane, or with a warning of a field, did no better than predicting no change, and those with a gap of over 6 eV were about 1.2 eV off. The work and the dipole are unchecked. About a fifth of the library was added after this comparison: most of its magnets, ordered alloys and semimetals, every crystal of over 24 atoms, and those with Pr, Nd or a noble gas.", "properties": {"valence offset": {"bar": "missed, with a mean error in a change of 0.92 eV, against a bar of 0.35 and 1.76 for predicting no change", "least_change_taken_as_resolved": "0.95 eV"}, "conduction offset": {"bar": "missed, with a mean error in a change of 0.70 eV, against a bar of 0.35 and 1.42 for predicting no change", "least_change_taken_as_resolved": "0.95 eV"}}}, "warnings": ["Under this face, AlInP₂'s ordered cell has planes with unlike shares of In and Al, where a random alloy's are alike. So its bare levels and the values belong to this ordering and ending, and needn't be the alloy's.", "AlInP₂ is a small ordered cell, which stands for a crystal whose mixed atoms are usually disordered. Its gap and band edges may differ from a random one's by a few tenths of an eV.", "Nothing tests how far the two crystals would react in time, or whether this interface could be grown. Other faces, endings or oxygen contents can give very different values."], "caution": "Some of these results are doubtful; see the notes after them.", "substrate": {"formula": "AlInP2", "space_group": "P-4m2", "lattice_lengths_A": [4.0, 4.0, 5.688], "face": "(100)", "cells_in_the_ending": 1, "outer_planes_before_relaxing": "AlP, InP at 2.0 Å", "on_the_relaxed_bare_face": "each element's outermost atom lies at a depth of 0.0 Å for P, 0.7 Å for Al and 2.1 Å for In", "hse06_gap_eV": 2.19, "r2scan_rvv10_gap_without_spin_orbit_coupling_eV": 1.84, "spin_orbit_coupling_included": true, "bare_ionisation_energy_eV": 5.96, "bare_electron_affinity_eV": 3.77}, "film": {"formula": "GeS", "space_group": "Pnma", "lattice_lengths_A": [10.519, 3.602, 4.409], "face": "(100)", "cells_in_the_ending": 1, "outer_planes_before_relaxing": "GeS, GeS at 2.5 Å", "on_the_relaxed_bare_face": "each element's outermost atom lies at a depth of 0.0 Å for Ge and 0.3 Å for S", "note": "The lattice lengths are the unstrained crystal's, and the bare levels the strained film's.", "hse06_gap_eV": 1.69, "r2scan_rvv10_gap_without_spin_orbit_coupling_eV": 1.3, "spin_orbit_coupling_included": true, "bare_ionisation_energy_eV": 5.18, "bare_electron_affinity_eV": 3.5}, "fit": "7 cells of GeS(100) on 5 of AlInP₂(100), with [011] along [001], in 113.7 Å² and 240 atoms; the film is strained by +4.3% and −1.9% in the plane and −0.4% along its normal", "values": {"valence_offset_eV": 0.49, "conduction_offset_eV": -0.01, "work_of_separation_J_per_m2": 0.41, "shortest_distance_across_A": 2.38, "interface_dipole_eV": -0.28, "alignment": "between types I and II, as the two conduction edges are nearly level"}, "standard_errors": {"work_of_separation_J_per_m2": 0.01, "valence_offset_eV": 0.04, "conduction_offset_eV": 0.04, "interface_dipole_eV": 0.05, "shortest_distance_across_A": 0.06}, "definitions": {"valence_offset_eV": "The film's valence edge less the substrate's.", "conduction_offset_eV": "The film's conduction edge less the substrate's.", "work_of_separation_J_per_m2": "The energy to part the interface into two relaxed slabs, with the film still strained.", "shortest_distance_across_A": "The shortest distance between an atom of the substrate and one of the film.", "interface_dipole_eV": "How far joining raises the film's levels against the substrate's, from where a common vacuum level puts them.", "standard_errors": "Rough allowances for tied endings, a field in a slab, charge in r²SCAN's bands or a semimetal's gap on the k-mesh. They aren't statistical, and leave out the method's own error."}, "search": ["the learned potential PET-MAD, with D3's dispersion, relaxed 32 placings of 2 pairs of endings, and has a work of separation of 0.36 J/m² for this one", "AlInP₂ ends, before relaxing and in one cell of its face, in AlP, InP at 2.0 Å", "GeS ends, before relaxing and in one cell of its face, in GeS, GeS at 2.5 Å", "AlInP₂'s indices are on its ordered cell's axes, and its (100) is the (110) face of its parent zincblende"], "other_endings": ["in the same DFT with AlInP₂ ending in InP, AlP at 2.0 Å, which ranks 0.03 J/m² behind: valence offset +0.42 eV, conduction offset −0.08 eV, dipole −0.17 eV and work of separation 0.38 J/m², with a bare ionisation energy of 5.78 eV for AlInP₂ and Ge–P nearest across (its joined cell's furthest atom, of Ge, moved 0.93 Å)", "another pair of endings ties with the first, in this ranking or in the potential's alone, so its values could have come first"], "bonding": "shortest distance across 2.38 Å (S–Al, the film's atom first); contacts within 1.17 times their covalent radii and 0.7 Å of both atoms' shortest: S–Al 1.8 per nm² at 2.38–2.57 Å, Ge–P 4.4 per nm² at 2.44–2.62 Å, Ge–Al 2.6 per nm² at 2.64–2.73 Å", "structure": {"cell_A": [[0.0, 5.688, 0.0], [-19.998, 0.0, 0.0], [0.0, 0.0, 57.6]], "symbols": "In P Al P In P Al P In P Al P In P Al P In P Al P In P Al P In P Al P In P Al P In P Al P In P Al P In P Al P In P Al P In P Al P In P Al P In P Al P In P Al P In P Al P In P Al P In P Al P In P Al P In P Al P In P Al P In P Al P In P Al P In P Al P Ge S S Ge Ge S S Ge Ge S S Ge Ge S S Ge Ge S S Ge Ge S S Ge Ge S S Ge Ge S S Ge Ge S S Ge Ge S S Ge Ge S S Ge Ge S S Ge Ge S S Ge Ge S S Ge Ge S S Ge Ge S S Ge Ge S S Ge Ge S S Ge Ge S S Ge Ge S S Ge Ge S S Ge Ge S S Ge Ge S S Ge Ge S S Ge Ge S S Ge Ge S S Ge Ge S S Ge Ge S S Ge Ge S S Ge Ge S S Ge Ge S S Ge Ge S S Ge Ge S S Ge Ge S S Ge Ge S S Ge", "substrate_atoms": 100, "positions_from_the_learned_potential_A": [[-16.0, 5.27, 7.15], [-14.0, 3.94, 6.57], [-14.0, 2.82, 8.66], [-16.0, 1.53, 8.71], [-16.0, 5.67, 10.75], [-14.0, 4.11, 10.7], [-14.0, 2.84, 12.71], [-16.0, 1.55, 12.71], [-16.0, 0.0, 14.71], [-14.0, 4.14, 14.71], [-14.0, 2.84, 16.71], [-16.0, 1.55, 16.71], [-16.0, 0.0, 18.71], [-14.0, 4.14, 18.71], [-14.03, 2.83, 20.75], [-16.02, 1.52, 20.75], [-16.04, 5.68, 22.82], [-14.05, 4.08, 22.83], [-14.02, 2.61, 24.78], [-16.16, 1.55, 24.83], [-12.0, 5.27, 7.15], [-10.0, 3.94, 6.57], [-10.0, 2.82, 8.66], [-12.0, 1.53, 8.71], [-12.0, 5.67, 10.75], [-10.0, 4.11, 10.7], [-10.0, 2.84, 12.71], [-12.0, 1.55, 12.71], [-12.0, 0.0, 14.71], [-10.0, 4.14, 14.71], [-10.0, 2.84, 16.71], [-12.0, 1.55, 16.71], [-12.0, 0.0, 18.71], [-10.0, 4.14, 18.71], [-9.98, 2.81, 20.73], [-12.01, 1.54, 20.72], [-12.01, 5.54, 22.61], [-9.96, 4.07, 22.78], [-9.96, 2.59, 24.68], [-11.98, 1.37, 24.6], [-8.01, 5.27, 7.15], [-6.0, 3.94, 6.57], [-6.0, 2.82, 8.66], [-8.0, 1.53, 8.71], [-8.0, 5.67, 10.75], [-6.0, 4.11, 10.7], [-6.0, 2.84, 12.71], [-8.0, 1.55, 12.71], [-8.0, 0.0, 14.71], [-6.0, 4.14, 14.71], [-6.0, 2.84, 16.71], [-8.0, 1.55, 16.71], [-8.0, 0.0, 18.71], [-6.0, 4.14, 18.71], [-6.03, 2.85, 20.71], [-8.0, 1.5, 20.75], [-7.96, 5.65, 22.79], [-5.95, 4.11, 22.74], [-5.81, 2.76, 24.7], [-7.84, 1.51, 24.79], [-4.01, 5.27, 7.15], [-2.0, 3.94, 6.57], [-2.0, 2.82, 8.66], [-4.0, 1.53, 8.71], [-4.0, 5.67, 10.75], [-2.0, 4.11, 10.7], [-2.0, 2.84, 12.71], [-4.0, 1.55, 12.71], [-4.0, 0.0, 14.71], [-2.0, 4.14, 14.71], [-2.0, 2.84, 16.71], [-4.0, 1.55, 16.71], [-4.0, 0.0, 18.71], [-2.0, 4.14, 18.71], [-1.98, 2.82, 20.63], [-4.02, 1.61, 20.65], [-4.02, 0.03, 22.59], [-1.97, 4.34, 22.4], [-2.06, 3.05, 24.27], [-3.8, 1.52, 24.58], [-0.01, 5.27, 7.15], [-18.0, 3.94, 6.57], [-18.0, 2.82, 8.66], [-0.0, 1.53, 8.71], [-20.0, 5.67, 10.75], [-18.0, 4.11, 10.7], [-18.0, 2.84, 12.71], [0.0, 1.55, 12.71], [0.0, 0.0, 14.71], [-18.0, 4.14, 14.71], [-18.0, 2.84, 16.71], [0.0, 1.55, 16.71], [0.0, 0.0, 18.71], [-18.0, 4.14, 18.71], [-17.99, 2.89, 20.75], [-19.96, 1.59, 20.67], [-19.98, 0.14, 22.73], [-18.08, 4.16, 22.8], [-18.2, 2.83, 24.8], [-0.28, 1.63, 24.74], [-10.32, 5.5, 51.03], [-7.85, 5.48, 50.75], [-10.7, 5.09, 48.71], [-10.31, 2.67, 48.43], [-9.52, 0.7, 45.72], [-9.12, 3.98, 45.44], [-11.98, 3.58, 43.37], [-9.52, 3.54, 43.09], [-10.24, 5.61, 40.49], [-7.78, 5.58, 40.2], [-10.64, 5.17, 38.14], [-10.25, 2.77, 37.85], [-9.52, 0.7, 35.25], [-9.12, 3.98, 34.96], [-11.98, 3.58, 32.9], [-9.52, 3.54, 32.61], [-10.22, 0.19, 29.88], [-7.83, 0.07, 29.88], [-10.36, 5.6, 27.42], [-9.99, 3.34, 27.18], [-13.18, 2.25, 51.03], [-10.71, 2.23, 50.75], [-13.56, 1.84, 48.71], [-13.17, 5.11, 48.43], [-12.38, 3.14, 45.72], [-11.98, 0.73, 45.44], [-14.84, 0.33, 43.37], [-12.38, 0.29, 43.09], [-13.1, 2.36, 40.49], [-10.64, 2.33, 40.2], [-13.5, 1.92, 38.14], [-13.1, 5.2, 37.85], [-12.38, 3.14, 35.25], [-11.98, 0.73, 34.96], [-14.84, 0.33, 32.9], [-12.38, 0.29, 32.61], [-13.09, 2.53, 29.68], [-10.63, 2.65, 29.31], [-13.62, 1.98, 27.22], [-12.66, 5.64, 26.45], [-18.89, 1.44, 51.03], [-16.43, 1.42, 50.75], [-19.28, 1.02, 48.71], [-18.88, 4.3, 48.43], [-18.09, 2.32, 45.72], [-17.69, 5.61, 45.44], [-0.55, 5.2, 43.37], [-18.09, 5.17, 43.09], [-18.81, 1.55, 40.49], [-16.35, 1.51, 40.2], [-19.21, 1.11, 38.14], [-18.82, 4.39, 37.85], [-18.09, 2.32, 35.25], [-17.69, 5.61, 34.96], [-0.55, 5.2, 32.9], [-18.09, 5.17, 32.61], [-18.62, 1.17, 29.78], [-16.23, 1.35, 29.92], [-18.78, 0.67, 27.42], [-18.12, 4.23, 27.03], [-16.04, 4.69, 51.03], [-13.57, 4.67, 50.75], [-16.42, 4.28, 48.71], [-16.03, 1.86, 48.43], [-15.24, 5.57, 45.72], [-14.84, 3.17, 45.44], [-17.69, 2.76, 43.37], [-15.24, 2.73, 43.09], [-15.96, 4.8, 40.49], [-13.5, 4.77, 40.2], [-16.36, 4.36, 38.14], [-15.96, 1.95, 37.85], [-15.24, 5.57, 35.25], [-14.84, 3.17, 34.96], [-17.69, 2.76, 32.9], [-15.24, 2.73, 32.61], [-15.72, 4.7, 29.95], [-13.39, 4.81, 29.61], [-15.88, 4.58, 27.43], [-16.16, 1.29, 27.33], [-4.61, 0.63, 51.03], [-2.14, 0.61, 50.75], [-4.99, 0.21, 48.71], [-4.6, 3.49, 48.43], [-3.81, 1.51, 45.72], [-3.41, 4.79, 45.44], [-6.27, 4.39, 43.37], [-3.81, 4.36, 43.09], [-4.53, 0.74, 40.49], [-2.07, 0.7, 40.2], [-4.93, 0.3, 38.14], [-4.53, 3.58, 37.85], [-3.81, 1.51, 35.25], [-3.41, 4.79, 34.96], [-6.27, 4.39, 32.9], [-3.81, 4.36, 32.61], [-4.29, 5.68, 29.86], [-1.96, 5.62, 29.51], [-5.07, 0.57, 27.47], [-4.82, 4.09, 26.82], [-1.75, 3.88, 51.03], [-19.28, 3.86, 50.75], [-2.13, 3.46, 48.71], [-1.74, 1.05, 48.43], [-0.95, 4.76, 45.72], [-0.55, 2.36, 45.44], [-3.41, 1.95, 43.37], [-0.95, 1.92, 43.09], [-1.67, 3.99, 40.49], [-19.21, 3.95, 40.2], [-2.07, 3.55, 38.14], [-1.67, 1.14, 37.85], [-0.95, 4.76, 35.25], [-0.55, 2.36, 34.96], [-3.41, 1.95, 32.9], [-0.95, 1.92, 32.61], [-1.54, 3.47, 28.97], [-19.01, 3.5, 29.08], [-2.42, 4.23, 26.3], [-2.18, 0.98, 26.45], [-7.47, 3.07, 51.03], [-5.0, 3.05, 50.75], [-7.85, 2.65, 48.71], [-7.46, 0.24, 48.43], [-6.66, 3.95, 45.72], [-6.27, 1.54, 45.44], [-9.12, 1.14, 43.37], [-6.67, 1.11, 43.09], [-7.39, 3.17, 40.49], [-4.93, 3.14, 40.2], [-7.79, 2.73, 38.14], [-7.39, 0.33, 37.85], [-6.66, 3.95, 35.25], [-6.27, 1.54, 34.96], [-9.12, 1.14, 32.9], [-6.67, 1.11, 32.61], [-7.27, 3.45, 29.96], [-4.8, 3.41, 29.08], [-7.74, 3.07, 27.61], [-7.59, 0.56, 27.22]], "relaxed_positions_A": [[-16.0, 5.27, 7.15], [-14.0, 3.94, 6.57], [-14.0, 2.82, 8.66], [-16.0, 1.53, 8.71], [-16.0, 5.67, 10.75], [-14.0, 4.11, 10.7], [-14.0, 2.84, 12.71], [-16.0, 1.55, 12.71], [-16.0, 0.0, 14.71], [-14.0, 4.14, 14.71], [-14.0, 2.84, 16.71], [-16.0, 1.55, 16.71], [-16.0, 0.0, 18.71], [-14.0, 4.14, 18.71], [-14.03, 2.83, 20.76], [-16.02, 1.51, 20.76], [-16.04, 5.67, 22.82], [-14.05, 4.07, 22.84], [-14.03, 2.59, 24.77], [-16.16, 1.56, 24.81], [-12.0, 5.27, 7.15], [-10.0, 3.94, 6.57], [-10.0, 2.82, 8.66], [-12.0, 1.53, 8.71], [-12.0, 5.67, 10.75], [-10.0, 4.11, 10.7], [-10.0, 2.84, 12.71], [-12.0, 1.55, 12.71], [-12.0, 0.0, 14.71], [-10.0, 4.14, 14.71], [-10.0, 2.84, 16.71], [-12.0, 1.55, 16.71], [-12.0, 0.0, 18.71], [-10.0, 4.14, 18.71], [-9.98, 2.82, 20.73], [-12.01, 1.54, 20.72], [-12.02, 5.55, 22.63], [-9.96, 4.07, 22.79], [-9.96, 2.58, 24.66], [-11.99, 1.37, 24.62], [-8.01, 5.27, 7.15], [-6.0, 3.94, 6.57], [-6.0, 2.82, 8.66], [-8.0, 1.53, 8.71], [-8.0, 5.67, 10.75], [-6.0, 4.11, 10.7], [-6.0, 2.84, 12.71], [-8.0, 1.55, 12.71], [-8.0, 0.0, 14.71], [-6.0, 4.14, 14.71], [-6.0, 2.84, 16.71], [-8.0, 1.55, 16.71], [-8.0, 0.0, 18.71], [-6.0, 4.14, 18.71], [-6.03, 2.85, 20.71], [-8.0, 1.5, 20.76], [-7.96, 5.66, 22.82], [-5.94, 4.12, 22.74], [-5.79, 2.77, 24.7], [-7.83, 1.53, 24.81], [-4.01, 5.27, 7.15], [-2.0, 3.94, 6.57], [-2.0, 2.82, 8.66], [-4.0, 1.53, 8.71], [-4.0, 5.67, 10.75], [-2.0, 4.11, 10.7], [-2.0, 2.84, 12.71], [-4.0, 1.55, 12.71], [-4.0, 0.0, 14.71], [-2.0, 4.14, 14.71], [-2.0, 2.84, 16.71], [-4.0, 1.55, 16.71], [-4.0, 0.0, 18.71], [-2.0, 4.14, 18.71], [-1.98, 2.82, 20.64], [-4.02, 1.6, 20.65], [-4.02, 0.05, 22.61], [-1.98, 4.32, 22.43], [-2.09, 3.01, 24.29], [-3.81, 1.49, 24.65], [-0.01, 5.27, 7.15], [-18.0, 3.94, 6.57], [-18.0, 2.82, 8.66], [-0.0, 1.53, 8.71], [-20.0, 5.67, 10.75], [-18.0, 4.11, 10.7], [-18.0, 2.84, 12.71], [0.0, 1.55, 12.71], [0.0, 0.0, 14.71], [-18.0, 4.14, 14.71], [-18.0, 2.84, 16.71], [0.0, 1.55, 16.71], [0.0, 0.0, 18.71], [-18.0, 4.14, 18.71], [-17.99, 2.88, 20.74], [-19.97, 1.58, 20.68], [-19.98, 0.12, 22.72], [-18.08, 4.15, 22.79], [-18.21, 2.82, 24.8], [-0.28, 1.6, 24.74], [-10.29, 5.47, 50.96], [-7.82, 5.45, 50.68], [-10.67, 5.05, 48.63], [-10.28, 2.64, 48.36], [-9.49, 0.66, 45.65], [-9.09, 3.95, 45.36], [-11.95, 3.54, 43.3], [-9.49, 3.51, 43.01], [-10.21, 5.58, 40.41], [-7.75, 5.54, 40.12], [-10.61, 5.14, 38.06], [-10.21, 2.73, 37.77], [-9.49, 0.66, 35.18], [-9.09, 3.95, 34.89], [-11.95, 3.54, 32.82], [-9.49, 3.51, 32.54], [-10.2, 0.16, 29.86], [-7.79, 0.05, 29.86], [-10.31, 5.58, 27.41], [-10.0, 3.28, 27.21], [-13.15, 2.22, 50.96], [-10.68, 2.2, 50.68], [-13.53, 1.8, 48.63], [-13.14, 5.08, 48.36], [-12.34, 3.1, 45.65], [-11.94, 0.7, 45.36], [-14.8, 0.29, 43.3], [-12.34, 0.26, 43.01], [-13.06, 2.33, 40.41], [-10.6, 2.29, 40.12], [-13.47, 1.89, 38.06], [-13.07, 5.17, 37.77], [-12.34, 3.1, 35.18], [-11.94, 0.7, 34.89], [-14.8, 0.29, 32.82], [-12.34, 0.26, 32.54], [-13.13, 2.56, 29.73], [-10.66, 2.62, 29.33], [-13.64, 1.99, 27.23], [-12.64, 5.64, 26.49], [-18.86, 1.41, 50.96], [-16.39, 1.39, 50.68], [-19.24, 0.99, 48.63], [-18.85, 4.27, 48.36], [-18.06, 2.29, 45.65], [-17.66, 5.57, 45.36], [-0.52, 5.17, 43.3], [-18.06, 5.13, 43.01], [-18.78, 1.51, 40.41], [-16.32, 1.48, 40.12], [-19.18, 1.08, 38.06], [-18.78, 4.36, 37.77], [-18.06, 2.29, 35.18], [-17.66, 5.57, 34.89], [-0.52, 5.17, 32.82], [-18.06, 5.13, 32.54], [-18.62, 1.19, 29.78], [-16.23, 1.4, 29.92], [-18.83, 0.7, 27.42], [-18.14, 4.27, 27.03], [-16.0, 4.66, 50.96], [-13.53, 4.64, 50.68], [-16.38, 4.24, 48.63], [-15.99, 1.83, 48.36], [-15.2, 5.54, 45.65], [-14.8, 3.14, 45.36], [-17.66, 2.73, 43.3], [-15.2, 2.7, 43.01], [-15.92, 4.76, 40.41], [-13.46, 4.73, 40.12], [-16.32, 4.33, 38.06], [-15.92, 1.92, 37.77], [-15.2, 5.54, 35.18], [-14.8, 3.14, 34.89], [-17.66, 2.73, 32.82], [-15.2, 2.7, 32.54], [-15.73, 4.77, 29.96], [-13.38, 4.84, 29.59], [-15.91, 4.64, 27.43], [-16.15, 1.38, 27.31], [-4.57, 0.59, 50.96], [-2.11, 0.58, 50.68], [-4.96, 0.18, 48.63], [-4.56, 3.45, 48.36], [-3.77, 1.48, 45.65], [-3.37, 4.76, 45.36], [-6.23, 4.36, 43.3], [-3.77, 4.32, 43.01], [-4.49, 0.7, 40.41], [-2.03, 0.67, 40.12], [-4.89, 0.26, 38.06], [-4.5, 3.55, 37.77], [-3.77, 1.48, 35.18], [-3.37, 4.76, 34.89], [-6.23, 4.36, 32.82], [-3.77, 4.32, 32.54], [-4.28, 5.69, 29.87], [-1.94, 5.66, 29.52], [-4.99, 0.62, 27.54], [-4.79, 4.14, 26.83], [-1.72, 3.84, 50.96], [-19.25, 3.83, 50.68], [-2.1, 3.43, 48.63], [-1.71, 1.02, 48.36], [-0.92, 4.73, 45.65], [-0.52, 2.32, 45.36], [-3.37, 1.92, 43.3], [-0.92, 1.88, 43.01], [-1.64, 3.95, 40.41], [-19.17, 3.92, 40.12], [-2.04, 3.51, 38.06], [-1.64, 1.11, 37.77], [-0.92, 4.73, 35.18], [-0.52, 2.32, 34.89], [-3.37, 1.92, 32.82], [-0.92, 1.88, 32.54], [-1.52, 3.49, 29.05], [-19.0, 3.52, 29.09], [-2.39, 4.18, 26.35], [-2.09, 0.94, 26.5], [-7.43, 3.03, 50.96], [-4.96, 3.01, 50.68], [-7.81, 2.62, 48.63], [-7.42, 0.2, 48.36], [-6.63, 3.91, 45.65], [-6.23, 1.51, 45.36], [-9.09, 1.1, 43.3], [-6.63, 1.07, 43.01], [-7.35, 3.14, 40.41], [-4.89, 3.11, 40.12], [-7.75, 2.7, 38.06], [-7.35, 0.3, 37.77], [-6.63, 3.91, 35.18], [-6.23, 1.51, 34.89], [-9.09, 1.1, 32.82], [-6.63, 1.07, 32.54], [-7.24, 3.43, 29.98], [-4.79, 3.42, 29.07], [-7.75, 2.97, 27.63], [-7.54, 0.54, 27.22]], "largest_force_eV_per_A": 0.021}, "notes_on_the_results": {"warnings": ["The joined cell has rearranged, moving an atom of S in GeS by 1.4 Å, and another search could end elsewhere."]}, "run_times": ["structure search with the learned potential PET-MAD and D3 (240 atoms): 470 s on 16 vCPUs (Intel Xeon).", "r²SCAN+rVV10 potentials and edges of a bulk crystal in our DFT code, 2 runs (4 to 8 atoms): 5 to 6 s each on 16 vCPUs (AMD EPYC, Intel Xeon).", "HSE06 band edges of a bulk crystal in our DFT code, 2 runs (4 to 8 atoms): 6 to 7 s each on 16 vCPUs (AMD EPYC).", "r²SCAN+rVV10 relaxation of a slab in our DFT code, 2 runs (240 atoms): 512 to 976 s each on 60 vCPUs (AMD EPYC, Intel Xeon).", "r²SCAN+rVV10 single point of a slab in our DFT code, 2 runs (240 atoms): 285 to 407 s each on 60 vCPUs (Intel Xeon).", "r²SCAN+rVV10 relaxation of a slab in our DFT code, 3 runs (100 to 140 atoms): 142 to 326 s each on 16 vCPUs (AMD EPYC).", "r²SCAN+rVV10 single point of a slab in our DFT code, 3 runs (100 to 140 atoms): 63 to 151 s each on 16 vCPUs (AMD EPYC, Intel Xeon)."]}